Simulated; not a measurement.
{"series": "Reactions of MoCp2Cl2 in the gas: insertion at Mo–Cl", "what_changes": "the other molecule", "about": "These values are gathered from the members' own records, and the series may have further members that aren't given here. A pair of members is compared in the methods that have both. The methods disagree on it if two put it in opposite orders, each by more than any stated margin, and it's otherwise too close to tell if one is within that margin. Signs are counted likewise. A percentage is null where the mean size is within the margin. Agreement between methods doesn't show that they're right.", "quantities": [{"quantity": "the reaction's enthalpy at 298 K, in kJ/mol", "methods_and_checks": ["Single points in def2-TZVPD in PySCF, on ωB97X-D3(BJ) structures (or in a few cases ωB97X-V's) that the learned potential OrbMol-v2 proposed, with harmonic thermal terms. Each is one reaction of free molecules in the gas, which was listed by rule, and the pair may react faster in another way. Against measurements on small molecules, ωB97M-V missed three of our five marks. Its reaction enthalpies are off by 7 kJ/mol on average (8%) in 27 cases with no transition metal, which passed, and by 20 (24%) in 14 with one, which missed. Its 16 rates of abstraction are off threefold on average, which passed. Its 12 other rates are off twentyfold, and their changes between like cases by 106%, which missed. The worst are its only two of transition metals: Ti(NMe2)4 with NH3 is ten million times too slow, for no known reason, and Fe(CO)4 with H2, which changes spin, 20,000 times too fast. Its 20 activation energies are off by 7 kJ/mol (42%), which missed. In that order CCSD(T), which lacks that Ti case, is off by 6%, 16%, elevenfold, eightfold and 21%. Four more cases have no calculated rate. Nearly all the rates are of silanes and germanes, and none is of Mo, W, Ru, Rh or Ir, nor of an exchange between centres, a silylation, an addition to an oxo or a transfer of O."], "members": [{"member": "MoCp2Cl2 + SiCl2 → Mo(SiCl3)Cp2Cl (Cp is cyclopentadienyl, C5H5)", "note": "Its own record has doubts.", "ωB97M-V": -249.5, "PW6B95-D3(BJ)": -255.1, "PBE0-D3(BJ)": -266.9, "r²SCAN-D4": -253.1}, {"member": "MoCp2Cl2 + SiF2 → Mo(SiClF2)Cp2Cl (Cp is cyclopentadienyl, C5H5)", "note": "Its own record has doubts.", "ωB97M-V": -247.8, "PW6B95-D3(BJ)": -255.7, "PBE0-D3(BJ)": -270.2, "r²SCAN-D4": -267.5}, {"member": "MoCp2Cl2 + SiH2 → Mo(SiH2Cl)Cp2Cl (Cp is cyclopentadienyl, C5H5)", "note": "Its own record has doubts.", "ωB97M-V": -328.9, "PW6B95-D3(BJ)": -339.9, "PBE0-D3(BJ)": -352.4, "r²SCAN-D4": -343.1}], "agreement": {"margin": 4.0, "all methods": {"on_each_member's_sign": {"agree": 3, "disagree": 0}, "on_each_pair's_order": {"agree": 2, "disagree": 0, "too_close_to_tell": 1}}, "PW6B95-D3(BJ) against ωB97M-V": {"on_each_member's_sign": {"agree": 3, "disagree": 0}, "on_each_pair's_order": {"agree": 2, "disagree": 0, "too_close_to_tell": 1}, "mean_difference": -8.17, "mean_absolute_difference_as_percent_of_the_mean_size": 3.0, "mean_absolute_difference_in_changes_between_members_as_percent_of_their_mean_size": 6.7}, "PBE0-D3(BJ) against ωB97M-V": {"on_each_member's_sign": {"agree": 3, "disagree": 0}, "on_each_pair's_order": {"agree": 2, "disagree": 0, "too_close_to_tell": 1}, "mean_difference": -21.1, "mean_absolute_difference_as_percent_of_the_mean_size": 7.7, "mean_absolute_difference_in_changes_between_members_as_percent_of_their_mean_size": 7.5}, "r²SCAN-D4 against ωB97M-V": {"on_each_member's_sign": {"agree": 3, "disagree": 0}, "on_each_pair's_order": {"agree": 2, "disagree": 0, "too_close_to_tell": 1}, "mean_difference": -12.5, "mean_absolute_difference_as_percent_of_the_mean_size": 4.5, "mean_absolute_difference_in_changes_between_members_as_percent_of_their_mean_size": 19.9}}}, {"quantity": "the enthalpy of the fastest path's highest saddle over the free reactants at 298 K, in kJ/mol", "methods_and_checks": ["Single points in def2-TZVPD in PySCF, on ωB97X-D3(BJ) structures (or in a few cases ωB97X-V's) that the learned potential OrbMol-v2 proposed, with harmonic thermal terms. Each is one reaction of free molecules in the gas, which was listed by rule, and the pair may react faster in another way. Against measurements on small molecules, ωB97M-V missed three of our five marks. Its reaction enthalpies are off by 7 kJ/mol on average (8%) in 27 cases with no transition metal, which passed, and by 20 (24%) in 14 with one, which missed. Its 16 rates of abstraction are off threefold on average, which passed. Its 12 other rates are off twentyfold, and their changes between like cases by 106%, which missed. The worst are its only two of transition metals: Ti(NMe2)4 with NH3 is ten million times too slow, for no known reason, and Fe(CO)4 with H2, which changes spin, 20,000 times too fast. Its 20 activation energies are off by 7 kJ/mol (42%), which missed. In that order CCSD(T), which lacks that Ti case, is off by 6%, 16%, elevenfold, eightfold and 21%. Four more cases have no calculated rate. Nearly all the rates are of silanes and germanes, and none is of Mo, W, Ru, Rh or Ir, nor of an exchange between centres, a silylation, an addition to an oxo or a transfer of O."], "members": [{"member": "MoCp2Cl2 + SiCl2 → Mo(SiCl3)Cp2Cl (Cp is cyclopentadienyl, C5H5)", "note": "Its own record has doubts.", "ωB97M-V": 9.0, "PW6B95-D3(BJ)": -10.7, "PBE0-D3(BJ)": -17.4, "r²SCAN-D4": -17.3}, {"member": "MoCp2Cl2 + SiF2 → Mo(SiClF2)Cp2Cl (Cp is cyclopentadienyl, C5H5)", "note": "Its own record has doubts.", "ωB97M-V": 37.2, "PW6B95-D3(BJ)": 14.8, "PBE0-D3(BJ)": 10.3, "r²SCAN-D4": 3.8}, {"member": "MoCp2Cl2 + SiH2 → Mo(SiH2Cl)Cp2Cl (Cp is cyclopentadienyl, C5H5)", "note": "Its own record has doubts.", "ωB97M-V": -25.1, "PW6B95-D3(BJ)": -51.4, "PBE0-D3(BJ)": -56.1, "r²SCAN-D4": -61.4}], "agreement": {"margin": 4.0, "all methods": {"on_each_member's_sign": {"agree": 1, "disagree": 1, "too_close_to_tell": 1}, "on_each_pair's_order": {"agree": 3, "disagree": 0}}, "PW6B95-D3(BJ) against ωB97M-V": {"on_each_member's_sign": {"agree": 2, "disagree": 1}, "on_each_pair's_order": {"agree": 3, "disagree": 0}, "mean_difference": -22.8, "mean_absolute_difference_as_percent_of_the_mean_size": 95.9, "mean_absolute_difference_in_changes_between_members_as_percent_of_their_mean_size": 10.6}, "PBE0-D3(BJ) against ωB97M-V": {"on_each_member's_sign": {"agree": 2, "disagree": 1}, "on_each_pair's_order": {"agree": 3, "disagree": 0}, "mean_difference": -28.1, "mean_absolute_difference_as_percent_of_the_mean_size": 118.2, "mean_absolute_difference_in_changes_between_members_as_percent_of_their_mean_size": 7.4}, "r²SCAN-D4 against ωB97M-V": {"on_each_member's_sign": {"agree": 1, "disagree": 1, "too_close_to_tell": 1}, "on_each_pair's_order": {"agree": 3, "disagree": 0}, "mean_difference": -32.0, "mean_absolute_difference_as_percent_of_the_mean_size": 134.6, "mean_absolute_difference_in_changes_between_members_as_percent_of_their_mean_size": 16.1}}}]}